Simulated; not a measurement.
{"film": "amorphous In–Ga–Zn oxide (In:Ga:Zn = 5:1:3)", "defect": "one added Cl", "series": "Added Cl atoms in amorphous In–Ga–Zn oxide (In:Ga:Zn = 5:1:3), from site to site", "method": "Plane-wave PAW DFT in our DFT code, at the one k-point (¼, ¼, ¼) and at the film's own fixed lattice. r²SCAN found the structures, with the middle of a smooth cutoff at 330 eV in the searches and then at 540 eV. HSE06, DD-PBE0 and HISS are single points at those structures, at 510 eV. DD-PBE0 has 1/ε∞ = 0.255 of exact exchange, by the film's calculated ε∞, and HISS is a double range-separated hybrid. An even number of electrons was relaxed without spin, and then tested for a lower magnetic state in r²SCAN, but not in the hybrids. \"HSE06, relaxed\" is no single point, but has each structure converged again in HSE06. At each charge DFT relaxed starting structures about the site. Where a first round of those gave a form of the wanted sort, with an even number of electrons, a learned potential proposed more. The lowest form of that sort was taken, which needn't be the lowest in the cell. Where hops were searched, it then settled, step by step, into any lower minimum that it reaches with its charge kept, either over less than 0.2 eV or, if that minimum is no hop away, by a way no higher than its lowest hop. The film wasn't annealed about it. Only the ion Cl⁻ was searched, between the film's atoms or in the place of an O that it pushes out. The first starts lay within about 3.5 Å of the chosen O, and were followed wherever they relaxed to. A hop moves the defect by over 1.5 Å, or changes which anions are bonded to each other. It keeps its charge all the way, and in r²SCAN has a barrier back of at least 0.15 eV. Ways on which the charge leaves for a band weren't aimed at, and don't count. A move of under 2.5 Å counts only if the ion both loses a metal and gains one. Changing places with an O was hardly searched. A hop may only cross the void that it's in, and leaving that can take several times as much, so the lowest doesn't show how mobile it is. A hop's barrier is r²SCAN's highest saddle over the start, with no zero-point energy or correction for images. Where it has several, those within 0.1 eV of that one were tested too, and some lower ones, as where its prefactor is large. Its rate adds the waiting time over any of them that lengthens the wait by a quarter or more in some method. An untested one may still be the slowest. A rate is along that one way, and counts no time in any minimum but the start. A hop's end may fall further. A single hop may be undone, so these aren't the activation energies of diffusion. Climbing-image nudged elastic bands (NEBs) ran towards the likeliest neighbouring minima. A saddle was sought at each hump, and any that converged was relaxed down both sides, until saddles, or NEBs with no hump, joined the two ends, or a few rounds had run. The lowest hops found are given, with each sort of end in turn. Rates are from harmonic transition-state theory with quantum modes and no thermal expansion, times Skodje and Truhlar's tunnelling factor for a parabolic barrier. A prefactor is one saddle's rate divided by exp(−barrier/kT), so it includes the zero-point energy, which the barrier leaves out. Every method's rate has r²SCAN's prefactor, in which any other mode within 15 cm⁻¹ of zero counts as 15. The modes are the whole cell's, at the lower cutoff. Structures and charges are r²SCAN's. A way that was still unjoined after a few rounds of NEBs was dropped, unless those put it under every joined hop, in which case more were run. In, Ga and Zn count as bonded to O, F or N within 2.65, 2.35 and 2.5 Å, and to Cl within 0.35 more. Two anions are bonded within 2.1 Å, or 2.3 with Cl. A metal's count of O leaves out an added O₂. Its bond to O is broken or made if it passes that length by 0.15 Å on both sides.", "film's_making": "The film is modelled by 6 cubic, periodic and stoichiometric cells of 168 atoms, with no surface and no hydrogen of their own. A learned potential cooled each from a melt, at 10 K/ps from 1,900 to 700 K, at no pressure. 2 more of this film's cells were dropped for beginning to crystallise. r²SCAN relaxed the cells to zero pressure, though a cube keeps a shear stress of about 1 GPa, and aged them: it put a vacancy (neutral, and +2) or a proton at each O, or a hydride beside each metal atom, relaxed, undid that and relaxed again, and kept any form that was over 0.04 eV lower with no O–O or metal–metal bond. A wider search can still find lower ones. A sputtered or ALD film isn't made so, and its structure may differ.", "known_errors": "At 14 sites of seven such defects in two compositions, r²SCAN's search was repeated with about twice the starts and paths. Two, of F and Cl in an O's place, found lower starts and hadn't ended. Of the others' 14 lowest barriers, eight stayed within 0.05 eV, and six fell, by 3 to 23%, so a lower hop is often missed. Converged again in cells four times as large, in r²SCAN at the lower cutoff, 13 barriers moved by 0.06 eV (root mean square; 4% of their mean), and one of them by about 20%. Another, which moves 26 atoms, didn't converge there. At the same structures, 94 r²SCAN barriers, none of them O₂'s, differed in VASP by 0.05 eV (root mean square; 4% of their mean), and the oxide ion's by 9%. Against the RPA at the same structures, 131 barriers of F, Cl, N₂ and the oxide ion differed by 8% in r²SCAN, 4% in HSE06, 5% in DD-PBE0 and 14% in HISS (root mean squares, over their mean of 1.3 eV). These defects' prefactors weren't tested, and nor was the harmonic approximation.", "lab_check": "We know of no measured barrier or rate that is surely this defect's, so these values are unchecked.", "cell": {"atoms": "In40 Ga8 Zn24 O96", "side_Å": 12.96, "film's_density_g/cm³": 6.31}, "site": "cell 3, site 164, an O that was chosen at random, apart from its cell's others", "charges": [{"charge": "−1", "start": {"it_is": "a chloride ion", "its_anions": [{"atom": "Cl", "its_metals_(and_how_many_O_each_has)": "Zn at 2.25 Å (3 O), In at 2.64 Å (5 O), Zn at 2.66 Å (4 O)", "Bader_charge_e": -0.68}]}, "search": "21 relaxations at neighbouring places, 39 NEBs and 15 saddles, some of which may be the same", "hops": [{"hop": "Cl moves to another place", "its_move_Å": 3.18, "its_metals": {"kept": "none", "lost": "InZn2", "gained": "InGa"}, "saddles_on_the_way": 2, "at_the_highest": "a rearrangement on the way", "film's_change": {"furthest_move": "Cl by 3.18 Å", "move_over_0.5_Å": "1 Cl, 3 O, 2 Zn and 1 Ga", "bonds_broken": "1 In–O, 1 Ga–O and 3 Zn–O", "bonds_made": "3 In–O and 2 Zn–O"}, "saddle": {"its_unstable_mode_moves_most": "O", "its_anions": [{"atom": "Cl", "its_metals_(and_how_many_O_each_has)": "Ga at 2.33 Å (4 O), In at 2.49 Å (4 O)", "Bader_charge_e": -0.59}], "moving_O's_metals": "In at 2.05 Å (4 O), In at 2.06 Å (5 O), In at 2.52 Å (6 O)", "atoms_within_3.5_Å_of_the_moving_O_xyz": "O 0.00 0.00 0.00; In -1.54 -1.35 0.01; In 0.09 1.88 0.85; In -0.25 0.58 -2.44; In 2.39 -0.37 1.36; O 1.66 -0.17 -2.22; O 0.64 2.34 -1.40; O -1.39 -1.37 -2.20; O 2.17 1.75 1.00; Cl -3.01 0.56 0.64; O -0.51 -3.14 0.04; O 1.05 -0.57 2.97; Zn -0.92 -0.36 3.12; O -1.01 1.63 2.65; In 2.70 1.46 -1.40; O -1.92 -1.81 2.18", "imaginary_wavenumber_cm⁻¹": 96}, "end": {"it_is": "a chloride ion", "its_anions": [{"atom": "Cl", "its_metals_(and_how_many_O_each_has)": "Ga at 2.20 Å (3 O), In at 2.64 Å (4 O)", "Bader_charge_e": -0.59}]}, "end_over_the_start_eV": {"r²SCAN": 1.06, "HSE06": 1.1, "DD-PBE0": 1.11, "HISS": 1.17, "HSE06, relaxed": 1.1}, "barrier_eV": {"r²SCAN": 1.21, "HSE06": 1.4, "DD-PBE0": 1.41, "HISS": 1.67, "HSE06, relaxed": 1.41}, "barrier's_range_across_methods": {"eV": 0.47, "percent_of_their_mean": 33}, "zero-point_change_eV": -0.05, "rates": {"100 °C": {"prefactor_THz": 61.0, "log10_of_the_rate_per_second": {"r²SCAN": -2.5, "HSE06": -5.2, "DD-PBE0": -5.3, "HISS": -8.8, "HSE06, relaxed": -5.2}, "range_in_decades": 6.3}, "250 °C": {"prefactor_THz": 50.0, "log10_of_the_rate_per_second": {"r²SCAN": 2.1, "HSE06": 0.2, "DD-PBE0": 0.1, "HISS": -2.4, "HSE06, relaxed": 0.2}, "range_in_decades": 4.5}, "400 °C": {"prefactor_THz": 46.0, "log10_of_the_rate_per_second": {"r²SCAN": 4.6, "HSE06": 3.2, "DD-PBE0": 3.1, "HISS": 1.1, "HSE06, relaxed": 3.1}, "range_in_decades": 3.5}}}, {"hop": "Cl moves to another place", "its_move_Å": 3.42, "its_metals": {"kept": "Zn", "lost": "InZn", "gained": "In2Ga"}, "saddles_on_the_way": 1, "film's_change": {"furthest_move": "Cl by 3.42 Å", "move_over_0.5_Å": "1 Cl and 4 O", "bonds_broken": "1 In–O and 2 Zn–O", "bonds_made": "1 Zn–O"}, "saddle": {"its_unstable_mode_moves_most": "Cl", "its_anions": [{"atom": "Cl", "its_metals_(and_how_many_O_each_has)": "Zn at 2.35 Å (3 O), In at 2.62 Å (5 O)", "Bader_charge_e": -0.68}], "atoms_within_3.5_Å_of_the_moving_Cl_xyz": "Cl 0.00 0.00 0.00; Zn -0.63 1.08 1.98; In 0.22 -1.67 -2.00; O -0.19 2.69 -0.29; Ga 0.45 1.96 -1.84; O -0.24 -0.72 2.68; O 0.79 0.35 -2.73; O 1.94 -2.04 -0.78; O -1.49 -2.47 -1.04; In 1.29 -2.00 1.98; O 2.64 -0.53 1.56; In 3.11 -0.29 -0.53; O -2.89 0.97 -1.27; Ga -1.87 -1.44 2.33; In -3.02 -1.09 -1.18; O -3.14 -1.04 1.03", "imaginary_wavenumber_cm⁻¹": 57}, "end": {"it_is": "a chloride ion", "its_anions": [{"atom": "Cl", "its_metals_(and_how_many_O_each_has)": "In at 2.51 Å (5 O), Zn at 2.55 Å (4 O), Ga at 2.56 Å (4 O), In at 2.63 Å (5 O)", "Bader_charge_e": -0.67}]}, "end_over_the_start_eV": {"r²SCAN": 0.79, "HSE06": 0.8, "DD-PBE0": 0.81, "HISS": 0.95, "HSE06, relaxed": 0.79}, "barrier_eV": {"r²SCAN": 1.66, "HSE06": 1.69, "DD-PBE0": 1.7, "HISS": 1.81, "HSE06, relaxed": 1.7}, "barrier's_range_across_methods": {"eV": 0.15, "percent_of_their_mean": 9}, "zero-point_change_eV": -0.02, "rates": {"100 °C": {"prefactor_THz": 79.0, "log10_of_the_rate_per_second": {"r²SCAN": -8.5, "HSE06": -9.0, "DD-PBE0": -9.1, "HISS": -10.6, "HSE06, relaxed": -9.0}, "range_in_decades": 2.1}, "250 °C": {"prefactor_THz": 78.0, "log10_of_the_rate_per_second": {"r²SCAN": -2.1, "HSE06": -2.4, "DD-PBE0": -2.5, "HISS": -3.6, "HSE06, relaxed": -2.5}, "range_in_decades": 1.5}, "400 °C": {"prefactor_THz": 77.0, "log10_of_the_rate_per_second": {"r²SCAN": 1.5, "HSE06": 1.2, "DD-PBE0": 1.2, "HISS": 0.3, "HSE06, relaxed": 1.2}, "range_in_decades": 1.1}}}], "barriers_of_the_other_hops_that_were_found,_in_r²SCAN_at_the_lower_cutoff_eV": [2.84], "notes": ["r²SCAN's search also met a minimum 0.35 eV under the start, with the defect 6.7 Å away and 2 of the atoms moved by over 0.5 Å."]}], "note_on_the_runs": "A run of rough relaxations has up to four, with the time of all and the steps of the longest.", "run_times": ["rough r²SCAN relaxations of a search, in our DFT code, 6 runs (169 atoms): 291 to 1,707 s each on 4 vCPUs (AMD EPYC, Intel Xeon).", "rough r²SCAN bands, with their saddles and descents, in our DFT code, 39 runs (169 atoms): 353 to 5,581 s each on 4 vCPUs (AMD EPYC, Intel Xeon).", "r²SCAN saddle search and single point, in our DFT code, 2 runs (169 atoms): 205 to 484 s each on 8 vCPUs (AMD EPYC, Intel Xeon).", "single points in HSE06, DD-PBE0, HISS, with the search for lower states, in our DFT code, 4 runs (169 atoms): 40 to 49 s each on one H100.", "HSE06 saddle search and single point, in our DFT code, 2 runs (169 atoms): 33 to 35 s each on one H100.", "r²SCAN relaxation and single point, in our DFT code, 2 runs (169 atoms): 169 to 285 s each on 8 vCPUs (AMD EPYC).", "HSE06 relaxation and single point, in our DFT code, 2 runs (169 atoms): 23 to 29 s each on one H100.", "the whole cell's rough r²SCAN force constants, by finite differences, in our DFT code, 3 runs (169 atoms): 189 to 201 s each on one H100."]}